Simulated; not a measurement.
{"material": "amorphous Si₅₉Ta₄₁ oxide", "family": "silicate, aluminate and oxynitride glasses", "design": {"Al": 0, "Mg": 0, "Sr": 0, "La": 0, "Y": 0, "Sc": 0, "Ta": 41, "Ti": 0, "nitrogen": 0}, "nominal_atomic_percent": {"Si": 18.41, "Ta": 12.79, "O": 68.8}, "method": "One small cell of this glass, which a learned potential quenched from the melt. r²SCAN in the DFT code relaxed the atoms without spin, in a cell whose volume the potential had set, and HSE06 was run on the result. A gap lies between a cell's highest filled and lowest empty levels at Γ, so tail and defect states count. The formation energy is from the elements' crystals and O₂ and N₂ molecules, with no correction. The quench is many orders of magnitude faster than any real melt's, and the glass has no hydrogen or pores, so a deposited film may be denser or lighter. This composition may crystallise or unmix when it is really melted.", "check_against_measurements": "None of these values has been checked against measurements.", "atoms_in_the_cell": {"O": 55, "Si": 15, "Ta": 10}, "shows_crystalline_order": false, "formation_energy_ev_per_atom": -2.903, "r2scan_gap_ev": 3.528, "hse06_gap_ev": 4.621, "relaxation": {"converged": true, "steps": 9, "energy_change_ev": -0.289, "largest_force_left_ev_per_angstrom": 0.023}, "structure_from_the_learned_potential": {"cubic_cell_side_angstrom": 10.836, "positions_angstrom": {"O": [[6.688, 9.272, 9.493], [7.387, 6.028, 0.286], [8.579, 4.624, 4.103], [7.512, 6.718, 2.853], [4.381, 2.094, 5.248], [3.66, 8.25, 1.128], [1.174, 8.667, 5.123], [5.942, 3.994, 6.579], [5.323, 2.852, 0.345], [5.835, 3.625, 3.849], [4.346, 1.181, 2.698], [3.263, 6.758, 8.344], [9.583, 0.961, 2.521], [3.386, 3.613, 2.014], [10.208, 7.613, 7.135], [1.015, 3.771, 0.849], [4.981, 0.093, 10.815], [3.577, 9.102, 9.565], [9.74, 5.318, 1.183], [2.44, 0.247, 5.966], [3.076, 9.02, 7.113], [9.681, 7.023, 4.336], [2.017, 6.49, 5.863], [4.983, 10.674, 6.452], [3.438, 9.54, 4.119], [5.694, 2.267, 8.566], [6.943, 1.863, 2.022], [4.915, 7.577, 5.481], [3.422, 0.689, 8.461], [0.241, 4.351, 3.264], [5.214, 5.903, 1.828], [1.125, 8.454, 8.821], [7.48, 4.2, 8.916], [3.242, 6.754, 3.469], [5.924, 6.848, 7.683], [0.176, 10.147, 7.007], [7.757, 0.184, 7.813], [8.912, 3.005, 0.171], [1.403, 6.219, 1.78], [6.319, 8.313, 1.272], [9.402, 9.34, 8.982], [6.941, 1.846, 5.662], [5.12, 7.07, 10.111], [8.228, 0.251, 10.519], [9.911, 5.574, 9.227], [8.787, 0.03, 4.962], [3.117, 5.219, 0.056], [6.154, 10.581, 4.232], [9.909, 2.452, 4.715], [7.079, 8.875, 6.306], [7.336, 6.461, 5.468], [10.592, 4.881, 5.757], [0.438, 0.25, 4.405], [4.894, 4.731, 8.8], [2.877, 2.522, 10.386]], "Si": [[1.037, 10.238, 5.619], [0.353, 4.973, 1.749], [2.709, 8.25, 8.549], [7.997, 10.153, 9.168], [3.531, 10.637, 7.148], [10.045, 4.025, 4.458], [2.602, 3.76, 0.56], [4.802, 6.325, 8.739], [6.102, 3.816, 8.203], [6.608, 6.723, 1.526], [8.237, 6.214, 4.169], [10.616, 8.921, 8.031], [6.348, 7.443, 6.26], [5.789, 2.945, 5.359], [9.84, 0.944, 4.145]], "Ta": [[4.415, 0.308, 4.398], [8.453, 1.484, 1.083], [3.359, 6.507, 1.534], [3.149, 7.815, 4.952], [5.18, 8.949, 10.687], [7.179, 10.778, 5.968], [4.483, 1.617, 9.867], [8.722, 4.908, 10.32], [0.152, 6.744, 5.7], [5.143, 2.814, 2.236]]}}, "structure_relaxed_by_dft": {"cubic_cell_side_angstrom": 10.836, "positions_angstrom": {"O": [[6.699, 9.275, 9.507], [7.392, 6.122, 0.301], [8.587, 4.628, 4.058], [7.496, 6.756, 2.858], [4.379, 2.08, 5.253], [3.583, 8.218, 1.063], [1.186, 8.651, 5.126], [5.958, 3.984, 6.582], [5.328, 2.804, 0.341], [5.842, 3.594, 3.851], [4.317, 1.196, 2.693], [3.317, 6.766, 8.305], [9.599, 1.004, 2.547], [3.43, 3.665, 1.953], [10.199, 7.614, 7.113], [1.02, 3.778, 0.868], [4.951, 0.096, 10.79], [3.597, 9.108, 9.529], [9.728, 5.267, 1.244], [2.451, 0.241, 5.94], [3.066, 9.031, 7.106], [9.728, 6.989, 4.277], [1.999, 6.467, 5.819], [4.974, 10.678, 6.417], [3.453, 9.512, 4.115], [5.678, 2.264, 8.562], [6.946, 1.878, 2.003], [4.912, 7.506, 5.497], [3.433, 0.68, 8.45], [0.27, 4.326, 3.31], [5.198, 5.943, 1.805], [1.14, 8.392, 8.817], [7.505, 4.168, 8.948], [3.256, 6.775, 3.468], [5.997, 6.839, 7.679], [0.203, 10.118, 7.029], [7.774, 0.14, 7.813], [8.958, 2.975, 0.218], [1.403, 6.194, 1.825], [6.249, 8.358, 1.295], [9.419, 9.31, 8.999], [6.918, 1.828, 5.69], [5.171, 7.113, 10.074], [8.259, 0.238, 10.525], [9.811, 5.713, 9.344], [8.767, 0.038, 4.967], [3.083, 5.262, 0.027], [6.114, 10.599, 4.215], [9.88, 2.455, 4.766], [7.044, 8.885, 6.239], [7.386, 6.45, 5.462], [10.523, 4.897, 5.787], [0.418, 0.248, 4.448], [4.932, 4.739, 8.804], [2.864, 2.553, 10.359]], "Si": [[1.047, 10.209, 5.632], [0.35, 4.957, 1.793], [2.724, 8.246, 8.529], [8.021, 10.139, 9.191], [3.527, 10.641, 7.136], [10.033, 4.027, 4.471], [2.587, 3.797, 0.52], [4.847, 6.335, 8.715], [6.135, 3.81, 8.214], [6.581, 6.774, 1.533], [8.263, 6.217, 4.129], [10.637, 8.889, 8.047], [6.363, 7.423, 6.232], [5.772, 2.935, 5.365], [9.838, 0.958, 4.162]], "Ta": [[4.399, 0.295, 4.404], [8.462, 1.483, 1.091], [3.332, 6.495, 1.523], [3.157, 7.785, 4.946], [5.168, 8.958, 10.67], [7.179, 10.793, 5.99], [4.458, 1.641, 9.854], [8.692, 4.932, 10.402], [0.138, 6.73, 5.688], [5.123, 2.805, 2.235]]}}, "run_times": ["a learned potential's quench at 7 K/ps in LAMMPS, 4 melts to a run, 4 runs (397 to 404 atoms): 3,228 to 3,266 s each on 4 vCPUs (AMD EPYC).", "a learned potential's quench of 6 small cells in LAMMPS (80 atoms): 157 s on 4 vCPUs (AMD EPYC).", "r²SCAN relaxation, 6 runs (77 to 80 atoms): 28 to 156 s each on 16 vCPUs (AMD EPYC, Intel Xeon).", "r²SCAN single point, 6 runs (77 to 80 atoms): 6 to 24 s each on 16 vCPUs (AMD EPYC, Intel Xeon).", "HSE06 single point, 6 runs (77 to 80 atoms): 13 to 35 s each on 16 vCPUs (AMD EPYC, Intel Xeon)."]}